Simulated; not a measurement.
{"material": "P6₃/mmc La(0001) on R-3 La₄Ti₃O₁₂(0001)", "family": "metals on semiconductors and insulators", "design": {"substrate": "La4Ti3O12", "film": "La", "fit": 1}, "method": "One abrupt interface between two stoichiometric slabs in vacuum, at 0 K, with the film strained to the substrate. Indices are on the axes of each space group's standard setting. Each crystal was relaxed beforehand in r²SCAN+rVV10 in VASP. The learned potential PET-MAD ranked its faces and endings, and with D3 chose the arrangement, and but for magnetic metals and some other magnets set the film's thinning and inner displacements and each slab's far face, which DFT holds as they are. r²SCAN+rVV10 in our DFT code (PAW, 480 eV, dipole correction) relaxed up to 6 Å on each side of the interface, and the same atoms of each slab alone, for up to three pairs of endings. The values are those of the pair with the highest work of separation less the cost of its two cuts, which is the potential's less what the bare slabs gain in DFT. Band edges are those of the unstrained bulk crystals in HSE06, plus any spin–orbit shift from r²SCAN in VASP, lined up by the atoms' potentials in each slab's middle, and followed to the interface along any field there.", "check_against_measurements": {"summary": "The barriers were compared with published measurements on 249 pairs, whatever face was measured and with a pair's two barriers related by its measured gap, and were 0.45 eV off for electrons and 0.53 for holes (root mean square), with the largest misses on wide gaps. Their differences between two substrates under one metal beat predicting none, though for electrons only narrowly without the gaps of over 5 eV, but those between two metals on one substrate didn't: they were 0.44 eV off against 0.38, though 70% of those measured at 0.2 eV or more had the right sign. The works were compared with those of 62 pairs, mostly from liquid drops on ceramics or glass and then raised by 28% (the median by which the solid metals' calculated surface energies exceed their liquids' measured surface tensions), and were 0.76 J/m² too high on average, most of all on nitrides, SiC and diamond, and their differences were worse than predicting none (1.04 against 0.54 J/m²). The dipole is unchecked. Where two metals' barriers were calculated to differ by 0.65 eV or more, the measured difference was typically a third of that, so a ranking of metals is the calculation's, and may not hold in real contacts. The 25 electron barriers that were calculated at 0.6 eV or less, with 1.5 eV or more for holes, were 0.5 eV too low on average. About a fifth of the library was added after this comparison: most of its magnets, ordered alloys and semimetals, every crystal of over 24 atoms, and those with Pr, Nd or a noble gas. Eleven electron barriers with those metals, seven of them Cr's, were then 0.77 eV off, or 0.43 without Cr on BN, which was 2.2 eV too low. Three more were stopped unfinished.", "properties": {"electron barrier": {"bar": "missed, with an error in a change of substrate of 0.63 eV, against a bar of 0.40 and 1.31 for predicting no change", "least_change_taken_as_resolved": "0.65 eV"}, "hole barrier": {"bar": "missed, with an error in a change of substrate of 0.80 eV, against a bar of 0.40 and 1.71 for predicting no change", "least_change_taken_as_resolved": "0.8 eV"}}, "failed": {"a barrier's change between two metals on one substrate": "an error of 0.44 eV, against a bar of 0.40 and 0.38 for predicting no change", "work of separation": "an error in a change of 1.04 J/m², against a bar of 0.45 and 0.54 for predicting no change"}}, "known_limit": "Against measurements of liquid metals on crystals with a gap, this method's works of separation did worse than predicting no change. They are those of ideal, clean faces, and can be many times the measured ones, above all on diamond, SiC and nitrides. Our DFT code often warns that a k-mesh, which is shifted off Γ, lacks the crystal's symmetry. For 107 bulk crystals with that warning, the HSE06 gaps were within 0.1 eV of VASP's. Its effect on the slabs is untested.", "warnings": ["Nothing tests how far the two crystals would react in time, or whether this interface could be grown. Other faces, endings or oxygen contents can give very different values."], "caution": "Some of these results are doubtful; see the notes after them.", "substrate": {"formula": "La4Ti3O12", "space_group": "R-3", "lattice_lengths_A": [5.55, 5.55, 26.082], "face": "(0001)", "cells_in_the_ending": 1, "outer_planes_before_relaxing": "La, O₃ at 0.3 Å, Ti at 1.1 Å, LaO₃ at 2.4 Å", "on_the_relaxed_bare_face": "each element's outermost atom lies at a depth of 0.0 Å for La, 0.0 Å for O and 0.8 Å for Ti", "hse06_gap_eV": 4.5, "r2scan_rvv10_gap_without_spin_orbit_coupling_eV": 3.38, "spin_orbit_coupling_included": true, "bare_ionisation_energy_eV": 6.14, "bare_electron_affinity_eV": 1.64}, "film": {"formula": "La", "space_group": "P6_3/mmc", "lattice_lengths_A": [3.75, 3.75, 11.956], "face": "(0001)", "cells_in_the_ending": 1, "outer_planes_before_relaxing": "La, La at 3.0 Å", "note": "The lattice lengths are the unstrained crystal's, and the bare levels the strained film's.", "bare_work_function_eV": 3.4}, "fit": "7 cells of La(0001) on 3 of La₄Ti₃O₁₂(0001), with [41-50] along [10-10], in 80.0 Å² and 199 atoms; the film is strained by −3.1% and −3.1% in the plane and +4.6% along its normal", "values": {"electron_barrier_eV": 0.34, "hole_barrier_eV": 4.15, "work_of_separation_J_per_m2": 1.76, "shortest_distance_across_A": 2.43, "interface_dipole_eV": 1.42}, "standard_errors": {"electron_barrier_eV": 0.2, "hole_barrier_eV": 0.2, "interface_dipole_eV": 0.2}, "definitions": {"electron_barrier_eV": "The substrate's conduction edge less the Fermi level.", "hole_barrier_eV": "The Fermi level less the substrate's valence edge.", "work_of_separation_J_per_m2": "The energy to part the interface into two relaxed slabs, with the film still strained.", "shortest_distance_across_A": "The shortest distance between an atom of the substrate and one of the film.", "interface_dipole_eV": "How far joining raises the film's levels against the substrate's, from where a common vacuum level puts them.", "standard_errors": "Rough allowances for tied endings, a field in a slab, charge in r²SCAN's bands or a semimetal's gap on the k-mesh. They aren't statistical, and leave out the method's own error."}, "search": ["the learned potential PET-MAD, with D3's dispersion, relaxed 32 placings, and has a work of separation of 1.92 J/m² for this one", "La₄Ti₃O₁₂ ends, before relaxing and in one cell of its face, in La, O₃ at 0.3 Å, Ti at 1.1 Å, LaO₃ at 2.4 Å", "La ends, before relaxing and in one cell of its face, in La, La at 3.0 Å"], "other_endings": [], "bonding": "shortest distance across 2.43 Å (La–O, the film's atom first); contacts within 1.17 times their covalent radii and 0.7 Å of both atoms' shortest: La–O 22.5 per nm² at 2.43–2.73 Å, La–Ti 3.7 per nm² at 3.18–3.23 Å, La–La 1.2 per nm² at 3.56 Å", "structure": {"cell_A": [[0.0, 9.612, 0.0], [-8.324, -4.806, 0.0], [0.0, 0.0, 50.4]], "symbols": "La O O O Ti La O O O Ti O O O La Ti O O O La La O O O Ti La O O O Ti O O O La Ti O O O La La O O O Ti La O O O Ti O O O La Ti O O O La La O O O Ti La O O O Ti O O O La Ti O O O La La O O O Ti La O O O Ti O O O La Ti O O O La La O O O Ti La O O O Ti O O O La Ti O O O La La O O O Ti La O O O Ti O O O La Ti O O O La La O O O Ti La O O O Ti O O O La Ti O O O La La O O O Ti La O O O Ti O O O La Ti O O O La La La La La La La La La La La La La La La La La La La La La La La La La La La La La", "substrate_atoms": 171, "positions_from_the_learned_potential_A": [[-5.55, 3.21, 7.64], [-1.62, 0.42, 7.67], [-4.38, 1.2, 7.68], [-2.33, 3.19, 7.67], [-2.78, 1.6, 8.45], [-2.78, 4.81, 9.58], [-4.02, 2.73, 9.79], [-6.73, 2.11, 9.79], [-5.91, 4.77, 9.79], [-5.55, 3.2, 10.93], [-7.09, 3.71, 11.98], [-4.33, 4.29, 11.97], [-5.21, 1.61, 11.98], [-2.77, 1.6, 12.08], [-2.77, 4.81, 13.26], [-1.24, 1.14, 14.08], [-3.95, 0.5, 14.08], [-3.14, 3.17, 14.08], [-5.55, 3.2, 14.38], [-2.77, 1.6, 16.08], [-7.09, 3.67, 16.38], [-4.38, 4.3, 16.38], [-5.18, 1.64, 16.38], [-5.55, 0.0, 17.2], [-5.55, 3.2, 18.38], [-1.23, 1.08, 18.5], [-4.0, 0.52, 18.5], [-3.1, 3.2, 18.5], [-2.77, 1.6, 19.58], [-4.32, 2.12, 20.66], [-1.55, 2.68, 20.66], [-2.45, 0.0, 20.66], [-5.55, 0.0, 20.77], [-5.55, 3.2, 21.96], [-6.79, 4.34, 22.77], [-3.95, 3.71, 22.77], [-5.92, 1.57, 22.77], [-2.77, 1.6, 23.07], [-8.32, 4.81, 24.77], [-4.31, 2.07, 25.07], [-1.6, 2.7, 25.07], [-2.41, 0.04, 25.07], [-5.55, 3.2, 25.89], [-2.77, 1.6, 26.99], [-6.76, 4.26, 27.23], [-4.02, 3.72, 27.23], [-5.86, 1.62, 27.22], [-5.55, -0.0, 28.22], [-1.51, 0.53, 29.42], [-4.33, 1.07, 29.39], [-2.43, 3.23, 29.42], [-5.56, 3.19, 29.44], [-2.77, 1.6, 30.56], [-3.98, 2.67, 31.59], [-6.77, 2.1, 31.59], [-5.88, 4.88, 31.69], [-8.32, 4.8, 31.53], [-0.0, 3.21, 7.64], [-4.39, 5.23, 7.67], [-7.15, -3.61, 7.68], [-5.1, -1.61, 7.67], [-5.55, -3.2, 8.45], [-5.55, 0.0, 9.58], [-6.79, -2.08, 9.79], [-1.19, 2.11, 9.79], [-0.36, 4.77, 9.79], [-8.32, -1.6, 10.93], [-1.54, 3.71, 11.98], [-7.1, -0.51, 11.97], [-7.99, -3.19, 11.98], [-5.55, 6.41, 12.08], [-5.55, -0.0, 13.26], [-4.01, 5.94, 14.08], [-6.72, 5.31, 14.08], [-5.92, -1.64, 14.08], [-8.32, -1.6, 14.38], [-5.55, 6.41, 16.08], [-1.54, 3.67, 16.38], [-7.15, -0.5, 16.38], [-7.96, -3.17, 16.38], [-8.32, 4.81, 17.2], [-0.0, 3.2, 18.38], [-4.0, 5.89, 18.5], [-6.78, 5.33, 18.5], [-5.87, -1.6, 18.5], [-5.55, 6.41, 19.58], [-7.1, -2.68, 20.66], [-4.32, -2.13, 20.66], [-5.23, 4.81, 20.66], [-8.32, 4.81, 20.77], [-0.0, 3.2, 21.96], [-1.24, 4.34, 22.77], [-6.72, -1.1, 22.77], [-0.37, 1.57, 22.77], [-5.55, 6.41, 23.07], [-2.77, 4.81, 24.77], [-7.09, -2.74, 25.07], [-4.38, -2.1, 25.07], [-5.18, 4.84, 25.07], [-8.32, -1.6, 25.89], [-5.55, 6.4, 26.98], [-1.21, 4.27, 27.23], [-6.8, -1.09, 27.22], [-0.3, 1.62, 27.23], [-8.32, 4.8, 28.24], [-4.3, 5.3, 29.42], [-7.11, -3.76, 29.42], [-5.23, -1.59, 29.39], [-8.31, -1.6, 29.44], [-5.54, 6.4, 30.57], [-6.75, -2.1, 31.59], [-1.27, 2.08, 31.67], [-0.32, 4.81, 31.59], [-2.77, 4.8, 31.52], [-2.77, -1.6, 7.64], [-7.17, 0.42, 7.67], [-1.6, 6.0, 7.68], [-7.87, 3.19, 7.67], [-0.0, 6.41, 8.45], [-0.0, 0.0, 9.58], [-1.24, 7.53, 9.79], [-3.96, 6.92, 9.79], [-3.13, -0.04, 9.79], [-2.77, 8.01, 10.93], [-4.32, -1.09, 11.98], [-1.56, -0.51, 11.97], [-2.44, 6.42, 11.98], [-8.32, 1.6, 12.08], [-0.0, 9.61, 13.26], [-6.79, 1.14, 14.08], [-1.17, 5.31, 14.08], [-0.37, 7.97, 14.08], [-2.77, 8.01, 14.38], [-8.32, 1.6, 16.08], [-4.31, -1.14, 16.38], [-1.6, -0.5, 16.38], [-2.41, 6.44, 16.38], [-2.77, 4.81, 17.2], [-2.77, 8.01, 18.38], [-6.78, 1.08, 18.5], [-1.23, 5.33, 18.5], [-0.32, 8.01, 18.5], [-8.32, 1.6, 19.58], [-1.55, 6.93, 20.66], [-7.1, 2.68, 20.66], [-8.0, 0.0, 20.66], [-2.77, 4.81, 20.77], [-2.77, 8.01, 21.96], [-4.01, -0.47, 22.77], [-1.17, 8.51, 22.77], [-3.14, 6.37, 22.77], [-8.32, 1.6, 23.07], [-5.55, -0.0, 24.77], [-1.54, 6.87, 25.07], [-7.15, 2.7, 25.07], [-7.96, 0.04, 25.07], [-2.77, 8.01, 25.89], [-0.0, 6.41, 26.99], [-3.98, -0.54, 27.22], [-1.25, 8.53, 27.23], [-3.09, 6.42, 27.23], [-2.77, 4.8, 28.24], [-7.07, 0.52, 29.4], [-1.58, 5.89, 29.41], [-8.03, 3.23, 29.42], [-2.77, -1.6, 29.45], [-0.0, 6.4, 30.56], [-1.16, 7.45, 31.69], [-4.01, 6.92, 31.6], [-3.1, 0.0, 31.59], [-5.53, 0.0, 31.46], [-5.4, -0.2, 42.76], [-7.38, -0.88, 39.82], [-5.56, -2.44, 36.75], [-8.28, -1.61, 33.47], [-4.21, 5.98, 42.76], [-6.19, 5.3, 39.82], [-5.07, 3.75, 37.01], [-5.57, -3.16, 33.81], [-1.83, -0.89, 42.76], [-3.81, -1.56, 39.82], [-1.97, 7.01, 37.1], [-2.79, -1.61, 33.49], [-3.02, 2.55, 42.76], [-5.0, 1.87, 39.82], [-3.51, 0.7, 36.61], [-5.54, 3.19, 33.49], [-0.64, 5.29, 42.76], [-2.62, 4.62, 39.82], [-0.79, 3.06, 36.94], [-2.72, 4.73, 35.33], [-6.59, 3.23, 42.76], [-0.24, 7.36, 39.82], [-6.85, 0.81, 36.35], [-8.28, 1.6, 33.77], [-7.77, -2.95, 42.76], [-1.43, 1.18, 39.82], [-8.26, 4.71, 35.96], [-2.8, 1.57, 33.76]], "relaxed_positions_A": [[-5.55, 3.21, 7.64], [-1.62, 0.42, 7.67], [-4.38, 1.2, 7.68], [-2.33, 3.19, 7.67], [-2.78, 1.6, 8.45], [-2.78, 4.81, 9.58], [-4.02, 2.73, 9.79], [-6.73, 2.11, 9.79], [-5.91, 4.77, 9.79], [-5.55, 3.2, 10.93], [-7.09, 3.71, 11.98], [-4.33, 4.29, 11.97], [-5.21, 1.61, 11.98], [-2.77, 1.6, 12.08], [-2.77, 4.81, 13.26], [-1.24, 1.14, 14.08], [-3.95, 0.5, 14.08], [-3.14, 3.17, 14.08], [-5.55, 3.2, 14.38], [-2.77, 1.6, 16.08], [-7.09, 3.67, 16.38], [-4.38, 4.3, 16.38], [-5.18, 1.64, 16.38], [-5.55, 0.0, 17.2], [-5.55, 3.2, 18.38], [-1.23, 1.08, 18.5], [-4.0, 0.52, 18.5], [-3.1, 3.2, 18.5], [-2.77, 1.6, 19.58], [-4.32, 2.12, 20.66], [-1.55, 2.68, 20.66], [-2.45, 0.0, 20.66], [-5.55, 0.0, 20.77], [-5.55, 3.2, 21.96], [-6.79, 4.34, 22.77], [-3.95, 3.71, 22.77], [-5.92, 1.57, 22.77], [-2.77, 1.6, 23.07], [-8.32, 4.81, 24.77], [-4.31, 2.07, 25.07], [-1.6, 2.7, 25.07], [-2.41, 0.04, 25.07], [-5.55, 3.2, 25.89], [-2.77, 1.61, 27.03], [-6.77, 4.27, 27.21], [-4.02, 3.72, 27.21], [-5.86, 1.62, 27.2], [-5.55, -0.0, 28.23], [-1.54, 0.51, 29.41], [-4.32, 1.05, 29.39], [-2.44, 3.2, 29.39], [-5.54, 3.2, 29.44], [-2.78, 1.6, 30.56], [-3.99, 2.68, 31.57], [-6.77, 2.11, 31.6], [-5.88, 4.88, 31.68], [-8.32, 4.79, 31.57], [0.0, 3.21, 7.64], [-4.39, 5.23, 7.67], [-7.15, -3.61, 7.68], [-5.1, -1.61, 7.67], [-5.55, -3.2, 8.45], [-5.55, 0.0, 9.58], [-6.79, -2.08, 9.79], [-1.19, 2.11, 9.79], [-0.36, 4.77, 9.79], [-8.32, -1.6, 10.93], [-1.54, 3.71, 11.98], [-7.1, -0.51, 11.97], [-7.99, -3.19, 11.98], [-5.55, 6.41, 12.08], [-5.55, 0.0, 13.26], [-4.01, 5.94, 14.08], [-6.72, 5.31, 14.08], [-5.92, -1.64, 14.08], [-8.32, -1.6, 14.38], [-5.55, 6.41, 16.08], [-1.54, 3.67, 16.38], [-7.15, -0.5, 16.38], [-7.96, -3.17, 16.38], [-8.32, 4.81, 17.2], [0.0, 3.2, 18.38], [-4.0, 5.89, 18.5], [-6.78, 5.33, 18.5], [-5.87, -1.6, 18.5], [-5.55, 6.41, 19.58], [-7.1, -2.68, 20.66], [-4.32, -2.13, 20.66], [-5.23, 4.81, 20.66], [-8.32, 4.81, 20.77], [0.0, 3.2, 21.96], [-1.24, 4.34, 22.77], [-6.72, -1.1, 22.77], [-0.37, 1.57, 22.77], [-5.55, 6.41, 23.07], [-2.77, 4.81, 24.77], [-7.09, -2.74, 25.07], [-4.38, -2.1, 25.07], [-5.18, 4.84, 25.07], [-8.32, -1.6, 25.89], [-5.55, 6.4, 27.02], [-1.21, 4.27, 27.21], [-6.79, -1.08, 27.2], [-0.31, 1.62, 27.22], [-8.33, 4.8, 28.25], [-4.32, 5.32, 29.41], [-7.11, -3.75, 29.42], [-5.25, -1.6, 29.39], [-8.31, -1.6, 29.45], [-5.54, 6.41, 30.57], [-6.75, -2.11, 31.63], [-1.26, 2.07, 31.65], [-0.3, 4.8, 31.56], [-2.77, 4.82, 31.56], [-2.77, -1.6, 7.64], [-7.17, 0.42, 7.67], [-1.6, 6.0, 7.68], [-7.87, 3.19, 7.67], [-0.0, 6.41, 8.45], [-0.0, 0.0, 9.58], [-1.24, 7.53, 9.79], [-3.96, 6.92, 9.79], [-3.13, -0.04, 9.79], [-2.77, 8.01, 10.93], [-4.32, -1.09, 11.98], [-1.56, -0.51, 11.97], [-2.44, 6.42, 11.98], [-8.32, 1.6, 12.08], [0.0, 9.61, 13.26], [-6.79, 1.14, 14.08], [-1.17, 5.31, 14.08], [-0.37, 7.97, 14.08], [-2.77, 8.01, 14.38], [-8.32, 1.6, 16.08], [-4.31, -1.14, 16.38], [-1.6, -0.5, 16.38], [-2.41, 6.44, 16.38], [-2.77, 4.81, 17.2], [-2.77, 8.01, 18.38], [-6.78, 1.08, 18.5], [-1.23, 5.33, 18.5], [-0.32, 8.01, 18.5], [-8.32, 1.6, 19.58], [-1.55, 6.93, 20.66], [-7.1, 2.68, 20.66], [-8.0, 0.0, 20.66], [-2.77, 4.81, 20.77], [-2.77, 8.01, 21.96], [-4.01, -0.47, 22.77], [-1.17, 8.51, 22.77], [-3.14, 6.37, 22.77], [-8.32, 1.6, 23.07], [-5.55, 0.0, 24.77], [-1.54, 6.87, 25.07], [-7.15, 2.7, 25.07], [-7.96, 0.04, 25.07], [-2.77, 8.01, 25.89], [-0.0, 6.41, 27.02], [-3.98, -0.54, 27.21], [-1.24, 8.53, 27.21], [-3.1, 6.43, 27.21], [-2.77, 4.8, 28.25], [-7.08, 0.53, 29.38], [-1.55, 5.9, 29.39], [-8.01, 3.22, 29.41], [-2.79, -1.6, 29.43], [0.0, 6.4, 30.54], [-1.16, 7.45, 31.68], [-4.02, 6.95, 31.61], [-3.11, 0.03, 31.66], [-5.55, 0.0, 31.52], [-5.19, -0.53, 43.03], [-7.17, -1.21, 40.09], [-5.42, -2.58, 37.34], [-8.38, -1.63, 33.45], [-4.0, 5.65, 43.03], [-5.98, 4.97, 40.09], [-4.83, 3.57, 37.27], [-5.55, -3.07, 33.79], [-1.62, -1.22, 43.03], [-3.6, -1.89, 40.09], [-1.69, 6.77, 37.25], [-2.75, -1.64, 33.5], [-2.81, 2.22, 43.03], [-4.79, 1.54, 40.09], [-3.28, 0.28, 37.24], [-5.52, 3.26, 33.47], [-0.43, 4.96, 43.03], [-2.41, 4.29, 40.09], [-0.73, 2.94, 37.19], [-2.65, 4.7, 35.12], [-6.38, 2.9, 43.03], [-0.04, 7.03, 40.09], [-6.51, 0.5, 36.38], [-8.21, 1.56, 33.72], [-7.57, -3.27, 43.03], [-1.22, 0.85, 40.09], [-8.12, 4.66, 36.15], [-2.89, 1.57, 33.78]], "largest_force_eV_per_A": 0.066}, "notes_on_the_results": {"warnings": ["The Fermi level has reached r²SCAN's own conduction band, whose carriers hold it back, so the barriers are less sure. The edges are read just behind the relaxed atoms.", "The joined cell has rearranged, moving an atom of La in La by 1.9 Å, and another search could end elsewhere.", "In the joined cell, through much of the slab of La, some distances between neighbours have changed by about 0.6 Å beyond any strain, so it may no longer have the structure that is named."]}, "run_times": ["structure search with the learned potential PET-MAD and D3 (199 atoms): 434 s on 16 vCPUs (AMD EPYC).", "r²SCAN+rVV10 potentials and edges of a bulk crystal in our DFT code (19 atoms): 8 s on 16 vCPUs (AMD EPYC).", "HSE06 band edges of a bulk crystal in our DFT code (19 atoms): 15 s on 60 vCPUs (AMD EPYC).", "r²SCAN+rVV10 relaxation of a slab in our DFT code, 2 runs (171 to 199 atoms): 201 to 2,357 s each on 16 vCPUs (Intel Xeon).", "r²SCAN+rVV10 single point of a slab in our DFT code (199 atoms): 620 s on 60 vCPUs (Intel Xeon).", "r²SCAN+rVV10 single point of a slab in our DFT code (171 atoms): 186 s on 16 vCPUs (Intel Xeon).", "r²SCAN+rVV10 relaxation of a slab in our DFT code (28 atoms): 905 s on 16 vCPUs (Intel Xeon).", "r²SCAN+rVV10 single point of a slab in our DFT code (28 atoms): 370 s on 16 vCPUs (Intel Xeon)."]}